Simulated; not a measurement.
{"film": "amorphous InGaZnO₄ of low density (4.75 g/cm³)", "defect": "one added Cl", "series": "Added Cl atoms in amorphous InGaZnO₄ of low density (4.75 g/cm³), from site to site", "method": "Plane-wave PAW DFT in our DFT code, at the one k-point (¼, ¼, ¼) and at the film's own fixed lattice. r²SCAN found the structures, with the middle of a smooth cutoff at 330 eV in the searches and then at 540 eV. HSE06, DD-PBE0 and HISS are single points at those structures, at 510 eV. DD-PBE0 has 1/ε∞ = 0.337 of exact exchange, by the film's calculated ε∞, and HISS is a double range-separated hybrid. An even number of electrons was relaxed without spin, and then tested for a lower magnetic state in r²SCAN, but not in the hybrids. \"HSE06, relaxed\" is no single point, but has each structure converged again in HSE06. At each charge DFT relaxed starting structures about the site. Where a first round of those gave a form of the wanted sort, with an even number of electrons, a learned potential proposed more. The lowest form of that sort was taken, which needn't be the lowest in the cell. Where hops were searched, it then settled, step by step, into any lower minimum that it reaches with its charge kept, either over less than 0.2 eV or, if that minimum is no hop away, by a way no higher than its lowest hop. The film wasn't annealed about it. Only the ion Cl⁻ was searched, between the film's atoms or in the place of an O that it pushes out. The first starts lay within about 3.5 Å of the chosen O, and were followed wherever they relaxed to. A hop moves the defect by over 1.5 Å, or changes which anions are bonded to each other. It keeps its charge all the way, and in r²SCAN has a barrier back of at least 0.15 eV. Ways on which the charge leaves for a band weren't aimed at, and don't count. A move of under 2.5 Å counts only if the ion both loses a metal and gains one. Changing places with an O was hardly searched. A hop may only cross the void that it's in, and leaving that can take several times as much, so the lowest doesn't show how mobile it is. A hop's barrier is r²SCAN's highest saddle over the start, with no zero-point energy or correction for images. Where it has several, those within 0.1 eV of that one were tested too, and some lower ones, as where its prefactor is large. Its rate adds the waiting time over any of them that lengthens the wait by a quarter or more in some method. An untested one may still be the slowest. A rate is along that one way, and counts no time in any minimum but the start. A hop's end may fall further. A single hop may be undone, so these aren't the activation energies of diffusion. Climbing-image nudged elastic bands (NEBs) ran towards the likeliest neighbouring minima. A saddle was sought at each hump, and any that converged was relaxed down both sides, until saddles, or NEBs with no hump, joined the two ends, or a few rounds had run. The lowest hops found are given, with each sort of end in turn. Rates are from harmonic transition-state theory with quantum modes and no thermal expansion, times Skodje and Truhlar's tunnelling factor for a parabolic barrier. A prefactor is one saddle's rate divided by exp(−barrier/kT), so it includes the zero-point energy, which the barrier leaves out. Every method's rate has r²SCAN's prefactor, in which any other mode within 15 cm⁻¹ of zero counts as 15. The modes are the whole cell's, at the lower cutoff. Structures and charges are r²SCAN's. A way that was still unjoined after a few rounds of NEBs was dropped, unless those put it under every joined hop, in which case more were run. In, Ga and Zn count as bonded to O, F or N within 2.65, 2.35 and 2.5 Å, and to Cl within 0.35 more. Two anions are bonded within 2.1 Å, or 2.3 with Cl. A metal's count of O leaves out an added O₂. Its bond to O is broken or made if it passes that length by 0.15 Å on both sides.", "film's_making": "The film is modelled by 8 cubic, periodic and stoichiometric cells of 168 atoms, with no surface and no hydrogen of their own. A learned potential cooled each from a melt, at 10 K/ps from 1,900 to 700 K, in a swollen box that it then released, which left it less dense, with wider voids. r²SCAN relaxed the cells to zero pressure, though a cube keeps a shear stress of about 1 GPa, and aged them: it put a vacancy (neutral, and +2) or a proton at each O, or a hydride beside each metal atom, relaxed, undid that and relaxed again, and kept any form that was over 0.04 eV lower with no O–O or metal–metal bond. A wider search can still find lower ones. A sputtered or ALD film isn't made so, and its structure may differ.", "known_errors": "At 14 sites of seven such defects in two compositions, r²SCAN's search was repeated with about twice the starts and paths. Two, of F and Cl in an O's place, found lower starts and hadn't ended. Of the others' 14 lowest barriers, eight stayed within 0.05 eV, and six fell, by 3 to 23%, so a lower hop is often missed. Converged again in cells four times as large, in r²SCAN at the lower cutoff, 13 barriers moved by 0.06 eV (root mean square; 4% of their mean), and one of them by about 20%. Another, which moves 26 atoms, didn't converge there. At the same structures, 94 r²SCAN barriers, none of them O₂'s, differed in VASP by 0.05 eV (root mean square; 4% of their mean), and the oxide ion's by 9%. Against the RPA at the same structures, 131 barriers of F, Cl, N₂ and the oxide ion differed by 8% in r²SCAN, 4% in HSE06, 5% in DD-PBE0 and 14% in HISS (root mean squares, over their mean of 1.3 eV). These defects' prefactors weren't tested, and nor was the harmonic approximation.", "lab_check": "We know of no measured barrier or rate that is surely this defect's, so these values are unchecked.", "cell": {"atoms": "In24 Ga24 Zn24 O96", "side_Å": 13.65, "film's_density_g/cm³": 4.75}, "site": "cell 3, site 119, an O that was chosen at random, apart from its cell's others", "charges": [{"charge": "−1", "start": {"it_is": "a chloride ion", "its_anions": [{"atom": "Cl", "its_metals_(and_how_many_O_each_has)": "Zn at 2.25 Å (3 O)", "Bader_charge_e": -0.67}]}, "search": "84 relaxations at neighbouring places, 51 NEBs and 45 saddles, some of which may be the same", "hops": [{"hop": "Cl moves to another place", "its_move_Å": 5.22, "its_metals": {"kept": "none", "lost": "Zn", "gained": "InZn"}, "saddles_on_the_way": 3, "film's_change": {"furthest_move": "Cl by 5.22 Å", "move_over_0.5_Å": "1 Cl, 4 O and 1 In", "bonds_broken": "3 In–O, 1 Ga–O and 1 Zn–O", "bonds_made": "3 Zn–O"}, "saddle": {"its_unstable_mode_moves_most": "Cl", "its_anions": [{"atom": "Cl", "its_metals_(and_how_many_O_each_has)": "In at 2.58 Å (4 O), Zn at 2.60 Å (4 O)", "Bader_charge_e": -0.68}], "atoms_within_3.5_Å_of_the_moving_Cl_xyz": "Cl 0.00 0.00 0.00; In -1.23 -1.68 -1.52; Zn -1.27 1.79 1.39; O 0.53 2.13 1.97; O -2.86 -0.72 -0.75; O 0.67 -2.38 -1.78; O -1.85 2.54 -0.38; Ga -0.22 3.02 -1.12; O 1.57 2.67 -0.95; Zn -3.06 1.13 -1.12", "imaginary_wavenumber_cm⁻¹": 34}, "end": {"it_is": "a chloride ion", "its_anions": [{"atom": "Cl", "its_metals_(and_how_many_O_each_has)": "Zn at 2.47 Å (4 O), In at 2.59 Å (4 O)", "Bader_charge_e": -0.68}]}, "end_over_the_start_eV": {"r²SCAN": 0.87, "HSE06": 0.9, "DD-PBE0": 0.8, "HISS": 0.72, "HSE06, relaxed": 0.85}, "barrier_eV": {"r²SCAN": 1.41, "HSE06": 1.49, "DD-PBE0": 1.45, "HISS": 1.42, "HSE06, relaxed": 1.43}, "barrier's_range_across_methods": {"eV": 0.08, "percent_of_their_mean": 5}, "zero-point_change_eV": 0.03, "rates": {"100 °C": {"prefactor_THz": 0.78, "log10_of_the_rate_per_second": {"r²SCAN": -7.2, "HSE06": -8.2, "DD-PBE0": -7.7, "HISS": -7.3, "HSE06, relaxed": -7.5}, "range_in_decades": 1.1}, "250 °C": {"prefactor_THz": 0.92, "log10_of_the_rate_per_second": {"r²SCAN": -1.6, "HSE06": -2.4, "DD-PBE0": -2.0, "HISS": -1.7, "HSE06, relaxed": -1.8}, "range_in_decades": 0.8}, "400 °C": {"prefactor_THz": 0.98, "log10_of_the_rate_per_second": {"r²SCAN": 1.4, "HSE06": 0.8, "DD-PBE0": 1.1, "HISS": 1.4, "HSE06, relaxed": 1.3}, "range_in_decades": 0.6}}}, {"hop": "Cl moves to another place", "its_move_Å": 5.16, "its_metals": {"kept": "Zn", "lost": "none", "gained": "In"}, "saddles_on_the_way": 1, "film's_change": {"furthest_move": "Cl by 5.16 Å", "move_over_0.5_Å": "1 Cl, 1 Zn and 1 O"}, "saddle": {"its_unstable_mode_moves_most": "Cl", "its_anions": [{"atom": "Cl", "its_metals_(and_how_many_O_each_has)": "Zn at 2.32 Å (3 O), Ga at 2.37 Å (4 O)", "Bader_charge_e": -0.68}], "atoms_within_3.5_Å_of_the_moving_Cl_xyz": "Cl 0.00 0.00 0.00; Zn 2.28 -0.32 -0.32; Ga -0.42 -2.33 0.06; O -2.09 1.35 1.18; O 1.68 -2.16 -0.60; O -2.24 -1.76 0.00; Ga -2.59 -0.44 1.17; O 2.48 1.57 -0.30; O -0.41 3.08 -0.01; Ga -2.10 2.33 -0.42; Ga 1.38 2.84 -0.93; O -1.86 1.86 -2.16; O -0.26 -2.89 1.78; In -0.66 2.53 2.22", "imaginary_wavenumber_cm⁻¹": 88}, "end": {"it_is": "a chloride ion", "its_anions": [{"atom": "Cl", "its_metals_(and_how_many_O_each_has)": "Zn at 2.41 Å (3 O), In at 2.96 Å (5 O)", "Bader_charge_e": -0.72}]}, "end_over_the_start_eV": {"r²SCAN": 0.79, "HSE06": 0.86, "DD-PBE0": 0.81, "HISS": 0.79, "HSE06, relaxed": 0.86}, "barrier_eV": {"r²SCAN": 1.63, "HSE06": 1.69, "DD-PBE0": 1.71, "HISS": 1.75, "HSE06, relaxed": 1.69}, "barrier's_range_across_methods": {"eV": 0.12, "percent_of_their_mean": 7}, "zero-point_change_eV": 0.01, "rates": {"100 °C": {"prefactor_THz": 0.44, "log10_of_the_rate_per_second": {"r²SCAN": -10.3, "HSE06": -11.2, "DD-PBE0": -11.4, "HISS": -11.9, "HSE06, relaxed": -11.1}, "range_in_decades": 1.6}, "250 °C": {"prefactor_THz": 0.44, "log10_of_the_rate_per_second": {"r²SCAN": -4.0, "HSE06": -4.7, "DD-PBE0": -4.8, "HISS": -5.2, "HSE06, relaxed": -4.6}, "range_in_decades": 1.1}, "400 °C": {"prefactor_THz": 0.44, "log10_of_the_rate_per_second": {"r²SCAN": -0.5, "HSE06": -1.0, "DD-PBE0": -1.1, "HISS": -1.4, "HSE06, relaxed": -1.0}, "range_in_decades": 0.9}}}], "barriers_of_the_other_hops_that_were_found,_in_r²SCAN_at_the_lower_cutoff_eV": [2.32, 2.69, 2.86], "notes": ["While its hops were searched, it settled 0.48 eV under the first search's lowest form, in r²SCAN, and they start from there."]}], "note_on_the_runs": "A run of rough relaxations has up to four, with the time of all and the steps of the longest.", "run_times": ["rough r²SCAN relaxations of a search, in our DFT code, 24 runs (169 atoms): 156 to 2,316 s each on 4 vCPUs (AMD EPYC, Intel Xeon).", "rough r²SCAN bands, with their saddles and descents, in our DFT code, 51 runs (169 atoms): 289 to 10,264 s each on 4 vCPUs (AMD EPYC, Intel Xeon).", "r²SCAN saddle search and single point, in our DFT code, 2 runs (169 atoms): 365 to 790 s each on 8 vCPUs (Intel Xeon).", "single points in HSE06, DD-PBE0, HISS, with the search for lower states, in our DFT code, 4 runs (169 atoms): 44 to 46 s each on one H100.", "HSE06 saddle search and single point, in our DFT code, 2 runs (169 atoms): 37 to 58 s each on one H100.", "r²SCAN relaxation and single point, in our DFT code, 2 runs (169 atoms): 279 to 340 s each on 8 vCPUs (AMD EPYC, Intel Xeon).", "HSE06 relaxation and single point, in our DFT code, 2 runs (169 atoms): 26 to 31 s each on one H100.", "the whole cell's rough r²SCAN force constants, by finite differences, in our DFT code, 3 runs (169 atoms): 208 to 225 s each on one H100."]}